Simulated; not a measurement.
{"reaction": "MoO2Br2 + SiH2Cl2 → MoO2BrCl + SiH2BrCl", "what": "Exchange of ligands in the gas: Br on Mo changes places with Cl on the Si of SiH2Cl2.", "about": "One reaction of two uncharged molecules in the gas. The first is a precursor for atomic layer or chemical vapour deposition, a fragment of one or the product of its earlier exchanges, and the other a co-reactant, etchant, by-product or radical that it may meet. Such reactions run where doses overlap, and are only analogues of those on a surface. The reaction was listed by rule, so the same pair may react faster in another way, and its molecules may never have been made. Each is taken as a monomer, though some, such as BH3 and many of Al's, dimerise. Formulas show which atoms are joined, and no multiple bonds.", "method": {"program": "PySCF 2.15.1, in Gaussian basis sets with density fitting. Elements beyond Kr have scalar-relativistic core potentials, and lighter ones no relativity.", "search": "The learned potential OrbMol-v2 searched each molecule's shapes, conformers and spins. It sought the path from random guesses with the bonds half made, and by drawing the free molecules together, and followed each saddle down on both sides. Isomers of one complex are taken to interconvert freely.", "structures": "The lowest few forms of each molecule and the lowest path's saddles were relaxed in ωB97X-D3(BJ), in def2-TZVP with def2-SVP on C and H. So were that path's intermediates, and the reactants' complex and the deepest one where the potential binds them by over 34 kJ/mol, in one whole spin. That functional also gave the harmonic vibrations (by finite differences), the dipoles, the Mayer bond orders and the Hirshfeld charges, whose free atoms are spherical, spin-restricted Hartree–Fock ones.", "energies": "Single points on those structures in def2-TZVPD, with no counterpoise correction. ωB97M-V is the main method, and each molecule has the spin that is lowest in it. Open shells are unrestricted, and so is a singlet saddle, pair's complex or molecule with a partly filled d shell, where ωB97X-D3(BJ) finds that lower. Those states were tested for stability only in that functional, from which the others start. The d⁰ molecules of Cr, Ru and Os were tested too, unless a doubt says otherwise, but are taken as open shells only where all four functionals prefer that by 8 kJ/mol or more, since exact exchange favours it. Other singlet molecules are restricted and untested. r²SCAN has no exact exchange, and usually puts barriers too low. Spin–orbit coupling is left out, but for the levels of free O, OH and halogen atoms, which are from separate first-order PBE0 runs in our DFT code.", "CCSD(T)": "On restricted Hartree–Fock orbitals with a frozen core, in def2-TZVPP, plus MP2's change on going to def2-QZVPP. It isn't extrapolated to a complete basis. Transition metals' outer s and p shells, and the d shells of Ga to Br and In to I, are correlated in these valence bases with no counterpoise correction, which overbinds their saddles and complexes (by up to 26 kJ/mol, or 39%, in a few tests in MP2).", "thermal_terms": "Ideal gases at 1 bar, of rigid rotors with unscaled harmonic vibrations, each in one conformer. The entropy of modes under about 100 cm⁻¹ is damped by Grimme's formula. All the methods share these terms.", "rates": "Transition-state theory from the free reactants over each saddle, with Eckart's tunnelling. That is in series with their meeting, as hard spheres 5 Å across, and with the products' parting, by detailed balance with such a meeting (or for a single product, with its falling apart at kT/h). They're forward rates, in the limit of high pressure, with any complex in a steady state. An error of 10 kJ/mol changes one eightfold at 300 °C. The shared entropies' error can be tenfold too, and isn't in the spread."}, "known_errors": ["Against measurements on small molecules, ωB97M-V missed three of our five marks. Its reaction enthalpies are off by 7 kJ/mol on average (8%) in 27 cases with no transition metal, which passed, and by 20 (24%) in 14 with one, which missed. Its 16 rates of abstraction are off threefold on average, which passed. Its 12 other rates are off twentyfold, and their changes between like cases by 106%, which missed. The worst are its only two of transition metals: Ti(NMe2)4 with NH3 is ten million times too slow, for no known reason, and Fe(CO)4 with H2, which changes spin, 20,000 times too fast. Its 20 activation energies are off by 7 kJ/mol (42%), which missed. In that order CCSD(T), which lacks that Ti case, is off by 6%, 16%, elevenfold, eightfold and 21%. Four more cases have no calculated rate. Nearly all the rates are of silanes and germanes, and none is of Mo, W, Ru, Rh or Ir, nor of an exchange between centres, a silylation, an addition to an oxo or a transfer of O.", "In 47 random cases with a rate, most of them small, a separate search from other random starts gave one over ten times higher in 1 (2%), by 300,000 times, and over ten times lower in 2.", "DFT refines only the potential's lowest saddle for a stage, unless that fails. "], "molecules": {"MoO2Br2": {"spin": "singlet", "reacting_bonds": ["Mo–Br 2.38 Å, order 1.03"], "charges_e": ["Mo +0.83"], "dipole_D": 1.25, "symmetry_number": 2}, "SiH2Cl2": {"spin": "singlet", "reacting_bonds": ["Si–Cl 2.04 Å, order 1.18"], "charges_e": ["Si +0.35"], "dipole_D": 1.23, "symmetry_number": 2}, "MoO2BrCl": {"spin": "singlet", "reacting_bonds": ["Mo–Cl 2.24 Å, order 1.00"], "charges_e": ["Mo +0.86"], "dipole_D": 1.15, "symmetry_number": 1}, "SiH2BrCl": {"spin": "singlet", "reacting_bonds": ["Si–Br 2.20 Å, order 1.18"], "charges_e": ["Si +0.33"], "dipole_D": 1.2, "symmetry_number": 1}}, "reaction_enthalpy_at_298_K_kJ_mol": {"ωB97M-V": 9.5, "PW6B95-D3(BJ)": 10.7, "PBE0-D3(BJ)": 9.3, "r²SCAN-D4": 9.4, "CCSD(T)": 12.2, "range": "2.9 kJ/mol, 28% of their mean size", "signs": "agree"}, "of_which_zero_point_kJ_mol": -0.1, "reaction_entropy_at_298_K_J_mol_K": 13.0, "ωB97M-V_reaction_free_energy_at_1_bar_kJ_mol": {"100 °C": 4.6, "200 °C": 3.2, "300 °C": 1.8, "400 °C": 0.3}, "paths": [{"whole_spin": "singlet", "tries": 192, "path": "The lowest found. A lower one may exist.", "stages": [{"saddle_between": "the reactants' complex and the products' complex, by descents in DFT", "imaginary_mode_cm-1": "128i", "enthalpy_over_the_free_reactants_at_298_K_kJ_mol": {"ωB97M-V": 102.9, "PW6B95-D3(BJ)": 98.1, "PBE0-D3(BJ)": 96.0, "r²SCAN-D4": 103.9, "CCSD(T)": 102.1, "range": "7.9 kJ/mol, 8% of their mean size", "signs": "agree"}, "of_which_zero_point_kJ_mol": 2.7, "entropy_at_298_K_J_mol_K": -175.6, "parting": ["Mo–Br 2.57 Å, order 0.68", "Si–Cl 2.30 Å, order 0.67"], "forming": ["Mo–Cl 2.53 Å, order 0.55", "Si–Br 2.53 Å, order 0.60"], "charge_on_the_first_reactants_atoms_e": 0.04, "structure_Å": "Mo 0.00 0.00 0.00; Br -1.85 1.15 1.06; Br 0.87 -1.93 -1.45; O 1.00 1.20 -0.53; O 0.72 -0.70 1.32; Cl -1.79 -0.48 -1.73; Si -0.63 -1.49 -3.44; H 0.16 -0.34 -3.88; H -1.96 -1.59 -4.07; Cl 0.14 -3.25 -4.22"}]}], "rates": {"°C": [100, 200, 300, 400], "log10_rate_constant_cm3_per_molecule_and_s": {"ωB97M-V": [-30.1, -26.9, -24.8, -23.3], "PW6B95-D3(BJ)": [-29.4, -26.4, -24.4, -22.9], "PBE0-D3(BJ)": [-29.1, -26.1, -24.2, -22.8], "r²SCAN-D4": [-30.2, -27.0, -24.9, -23.4], "CCSD(T)": [-30.0, -26.8, -24.7, -23.2], "range": [1.1, 0.9, 0.7, 0.6]}, "ωB97M-V_log10_chance_per_collision": [-20.5, -17.3, -15.3, -13.8], "ωB97M-V_limited_at_300_°C_by": "a saddle", "ωB97M-V_tunnelling_factor_at_the_highest_saddle": [1.0, 1.0, 1.0, 1.0]}, "run_times": ["search over shapes, conformers and spins, with the learned potential OrbMol-v2, 4 runs (5 atoms): 13 to 20 s each on 4 vCPUs (AMD EPYC, Intel Xeon).", "ωB97X-D3(BJ) relaxations and vibrations, and single points in four functionals, in PySCF, 2 runs (5 atoms): 234 to 280 s each on 8 vCPUs (AMD EPYC).", "ωB97X-D3(BJ) relaxations and vibrations, and single points in four functionals, in PySCF, 2 runs (5 atoms): 66 to 103 s each on 4 vCPUs (AMD EPYC).", "search for a reaction's path, with the learned potential OrbMol-v2, 2 runs (10 atoms): 207 to 418 s each on 16 vCPUs (AMD EPYC).", "ωB97X-D3(BJ) saddle search and vibrations, and single points in four functionals, in PySCF (10 atoms): 2,350 s on 16 vCPUs (AMD EPYC).", "CCSD(T) in a triple-zeta basis, and MP2 in that and a quadruple-zeta one, in PySCF (10 atoms): 3,371 s on 32 vCPUs (AMD EPYC).", "CCSD(T) in a triple-zeta basis, and MP2 in that and a quadruple-zeta one, in PySCF, 2 runs (5 atoms): 351 to 796 s each on 8 vCPUs (AMD EPYC).", "CCSD(T) in a triple-zeta basis, and MP2 in that and a quadruple-zeta one, in PySCF, 2 runs (5 atoms): 63 to 89 s each on 4 vCPUs (AMD EPYC)."]}